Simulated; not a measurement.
{"material": "P4₂/mnm SnO₂(101) on P4₂/mnm TiO₂(100)", "family": "junctions of semiconductors and insulators", "design": {"substrate": "TiO2", "film": "SnO2", "fit": 1}, "method": "One abrupt interface between two stoichiometric slabs in vacuum, at 0 K, with the film strained to the substrate. Indices are on the axes of each space group's standard setting. Each crystal was relaxed beforehand in r²SCAN+rVV10 in VASP. The learned potential PET-MAD ranked its faces and endings, and with D3 chose the arrangement, and but for magnetic metals and some other magnets set the film's thinning and inner displacements and each slab's far face, which DFT holds as they are. r²SCAN+rVV10 in our DFT code (PAW, 480 eV, dipole correction) relaxed up to 6 Å on each side of the interface, and the same atoms of each slab alone, for up to three pairs of endings. The values are those of the pair with the highest work of separation less the cost of its two cuts, which is the potential's less what the bare slabs gain in DFT. Band edges are those of the unstrained bulk crystals in HSE06, plus any spin–orbit shift from r²SCAN in VASP, lined up by the atoms' potentials in each slab's middle, and followed to the interface along any field there.", "check_against_measurements": {"summary": "The valence offsets were compared with published measurements on 103 pairs, whatever face was measured, and the conduction offsets on 40, many of them derived from measured gaps. They were 0.91 and 0.93 eV off (root mean square). Half of the valence offsets were within 0.38 eV, but 19 missed by over 1 eV, and the worst by 3.9 eV. Sorted afterwards, those with a face that is said to be made neutral by a partly filled plane, or with a warning of a field, did no better than predicting no change, and those with a gap of over 6 eV were about 1.2 eV off. The work and the dipole are unchecked. About a fifth of the library was added after this comparison: most of its magnets, ordered alloys and semimetals, every crystal of over 24 atoms, and those with Pr, Nd or a noble gas.", "properties": {"valence offset": {"bar": "missed, with a mean error in a change of 0.92 eV, against a bar of 0.35 and 1.76 for predicting no change", "least_change_taken_as_resolved": "0.95 eV"}, "conduction offset": {"bar": "missed, with a mean error in a change of 0.70 eV, against a bar of 0.35 and 1.42 for predicting no change", "least_change_taken_as_resolved": "0.95 eV"}}}, "warnings": ["Nothing tests how far the two crystals would react in time, or whether this interface could be grown. Other faces, endings or oxygen contents can give very different values."], "substrate": {"formula": "TiO2", "space_group": "P4_2/mnm", "lattice_lengths_A": [4.587, 4.587, 2.957], "face": "(100)", "cells_in_the_ending": 1, "outer_planes_before_relaxing": "O, Ti at 0.9 Å, O at 1.8 Å, O at 2.3 Å", "on_the_relaxed_bare_face": "each element's outermost atom lies at a depth of 0.0 Å for O and 1.0 Å for Ti", "hse06_gap_eV": 3.37, "r2scan_rvv10_gap_without_spin_orbit_coupling_eV": 2.21, "spin_orbit_coupling_included": false, "bare_ionisation_energy_eV": 8.38, "bare_electron_affinity_eV": 5.0}, "film": {"formula": "SnO2", "space_group": "P4_2/mnm", "lattice_lengths_A": [4.752, 4.752, 3.205], "face": "(101)", "cells_in_the_ending": 1, "outer_planes_before_relaxing": "O₂, Sn₂ at 0.8 Å, O₂ at 1.6 Å, O₂ at 2.7 Å", "on_the_relaxed_bare_face": "each element's outermost atom lies at a depth of 0.0 Å for O and 0.9 Å for Sn", "note": "The lattice lengths are the unstrained crystal's, and the bare levels the strained film's.", "hse06_gap_eV": 2.85, "r2scan_rvv10_gap_without_spin_orbit_coupling_eV": 1.75, "spin_orbit_coupling_included": true, "bare_ionisation_energy_eV": 8.72, "bare_electron_affinity_eV": 5.86}, "fit": "1 cell of SnO₂(101) on 2 of TiO₂(100), with [010] along [010], in 27.1 Å² and 90 atoms; the film is strained by +3.2% and −3.5% in the plane and +0.3% along its normal", "values": {"valence_offset_eV": -0.33, "conduction_offset_eV": -0.85, "work_of_separation_J_per_m2": 2.75, "shortest_distance_across_A": 1.99, "interface_dipole_eV": 0.01, "alignment": "staggered (type II), with the lower conduction edge in SnO₂ and the higher valence edge in TiO₂"}, "standard_errors": {}, "definitions": {"valence_offset_eV": "The film's valence edge less the substrate's.", "conduction_offset_eV": "The film's conduction edge less the substrate's.", "work_of_separation_J_per_m2": "The energy to part the interface into two relaxed slabs, with the film still strained.", "shortest_distance_across_A": "The shortest distance between an atom of the substrate and one of the film.", "interface_dipole_eV": "How far joining raises the film's levels against the substrate's, from where a common vacuum level puts them."}, "search": ["the learned potential PET-MAD, with D3's dispersion, relaxed 32 placings, and has a work of separation of 2.71 J/m² for this one", "TiO₂ ends, before relaxing and in one cell of its face, in O, Ti at 0.9 Å, O at 1.8 Å, O at 2.3 Å", "SnO₂ ends, before relaxing and in one cell of its face, in O₂, Sn₂ at 0.8 Å, O₂ at 1.6 Å, O₂ at 2.7 Å"], "other_endings": [], "bonding": "shortest distance across 1.99 Å (O–Ti, the film's atom first); contacts within 1.17 times their covalent radii and 0.7 Å of both atoms' shortest: O–Ti 7.4 per nm² at 1.99 Å, Sn–O 7.4 per nm² at 2.04–2.07 Å", "structure": {"cell_A": [[0.0, 4.587, 0.0], [-5.915, 0.0, 0.0], [0.0, 0.0, 50.4]], "symbols": "O Ti O O Ti O O Ti O O Ti O O Ti O O Ti O O Ti O O Ti O O Ti O O Ti O O Ti O O Ti O O Ti O O Ti O O Ti O O Ti O O O Sn Sn O O O O Sn Sn O O O O Sn Sn O O O O Sn Sn O O O O Sn Sn O O O O Sn Sn O O O O Sn Sn O O", "substrate_atoms": 48, "positions_from_the_learned_potential_A": [[-2.96, 1.71, 7.01], [-1.48, 2.21, 7.98], [-2.95, 3.41, 8.77], [-1.48, 1.0, 9.35], [-2.97, 4.55, 10.23], [-1.48, 3.74, 11.12], [-2.96, 1.45, 11.64], [-1.48, 2.29, 12.54], [-2.96, 3.19, 13.44], [-1.48, 0.9, 13.94], [-2.96, 0.0, 14.83], [-1.48, 3.69, 15.73], [-2.96, 1.4, 16.23], [-1.48, 2.29, 17.13], [-2.96, 3.19, 18.03], [-1.48, 0.9, 18.52], [-2.96, 0.0, 19.42], [-1.48, 3.69, 20.29], [-2.97, 1.38, 20.83], [-1.43, 2.29, 21.73], [-2.95, 3.22, 22.57], [-1.48, 0.96, 23.13], [-2.91, 0.03, 23.95], [-1.46, 3.68, 24.85], [-0.0, 1.71, 7.01], [-4.44, 2.21, 7.98], [-5.91, 3.41, 8.77], [-4.44, 1.0, 9.35], [-0.01, 4.55, 10.23], [-4.44, 3.74, 11.12], [-5.91, 1.45, 11.64], [-4.44, 2.29, 12.54], [0.0, 3.19, 13.44], [-4.44, 0.9, 13.94], [0.0, 0.0, 14.83], [-4.44, 3.69, 15.73], [0.0, 1.4, 16.23], [-4.44, 2.29, 17.13], [0.0, 3.19, 18.03], [-4.44, 0.9, 18.52], [0.0, 0.0, 19.42], [-4.44, 3.68, 20.3], [-5.9, 1.38, 20.83], [-4.39, 2.31, 21.69], [-0.01, 3.22, 22.57], [-4.43, 0.97, 23.21], [-5.83, 4.53, 24.05], [-4.44, 3.53, 24.82], [-0.67, 3.7, 43.39], [-3.63, 3.17, 43.39], [-5.26, 2.48, 42.5], [-2.31, 4.39, 42.5], [-4.06, 0.9, 41.78], [-1.1, 1.39, 41.78], [-2.52, 3.67, 40.61], [-5.48, 3.21, 40.62], [-1.24, 2.25, 39.87], [-4.2, 0.03, 39.87], [-5.87, 0.91, 39.04], [-2.92, 1.38, 39.04], [-4.31, 3.69, 38.02], [-1.35, 3.19, 38.02], [-3.05, 2.29, 37.21], [-0.09, 4.58, 37.21], [-1.78, 0.89, 36.39], [-4.75, 1.39, 36.39], [-0.25, 3.69, 35.35], [-3.2, 3.19, 35.36], [-4.9, 2.29, 34.54], [-1.94, 4.58, 34.54], [-3.63, 0.89, 33.73], [-0.68, 1.39, 33.73], [-2.09, 3.69, 32.69], [-5.05, 3.19, 32.69], [-0.83, 2.29, 31.88], [-3.79, 4.58, 31.88], [-5.48, 0.89, 31.06], [-2.53, 1.39, 31.06], [-3.94, 3.65, 30.05], [-0.99, 3.22, 30.05], [-2.66, 2.29, 29.22], [-5.57, 4.56, 29.21], [-1.31, 0.96, 28.43], [-4.27, 1.32, 28.33], [-5.79, 3.55, 27.43], [-2.84, 3.25, 27.41], [-4.45, 2.28, 26.47], [-1.51, 0.02, 26.67], [-2.99, 1.04, 25.66], [-0.02, 1.12, 25.66]], "relaxed_positions_A": [[-2.96, 1.71, 7.01], [-1.48, 2.21, 7.98], [-2.95, 3.41, 8.77], [-1.48, 1.0, 9.35], [-2.97, 4.55, 10.23], [-1.48, 3.74, 11.12], [-2.96, 1.45, 11.64], [-1.48, 2.29, 12.54], [-2.96, 3.19, 13.44], [-1.48, 0.9, 13.94], [-2.96, 0.0, 14.83], [-1.48, 3.69, 15.73], [-2.96, 1.4, 16.23], [-1.48, 2.29, 17.13], [-2.96, 3.19, 18.03], [-1.48, 0.9, 18.52], [-2.96, 0.0, 19.42], [-1.48, 3.68, 20.3], [-2.97, 1.38, 20.83], [-1.44, 2.29, 21.73], [-2.95, 3.23, 22.58], [-1.48, 0.95, 23.13], [-2.93, 0.02, 23.96], [-1.47, 3.68, 24.86], [-0.0, 1.71, 7.01], [-4.44, 2.21, 7.98], [-5.91, 3.41, 8.77], [-4.44, 1.0, 9.35], [-0.01, 4.55, 10.23], [-4.44, 3.74, 11.12], [-5.91, 1.45, 11.64], [-4.44, 2.29, 12.54], [0.0, 3.19, 13.44], [-4.44, 0.9, 13.94], [0.0, 0.0, 14.83], [-4.44, 3.69, 15.73], [0.0, 1.4, 16.23], [-4.44, 2.29, 17.13], [0.0, 3.19, 18.03], [-4.44, 0.9, 18.52], [0.0, 0.0, 19.42], [-4.44, 3.68, 20.31], [-5.9, 1.38, 20.83], [-4.41, 2.31, 21.7], [-0.0, 3.23, 22.57], [-4.43, 0.97, 23.21], [-5.85, 4.55, 24.04], [-4.44, 3.53, 24.82], [-0.67, 3.71, 43.39], [-3.63, 3.18, 43.39], [-5.27, 2.49, 42.5], [-2.31, 4.39, 42.5], [-4.06, 0.91, 41.78], [-1.1, 1.4, 41.78], [-2.52, 3.67, 40.62], [-5.48, 3.21, 40.62], [-1.25, 2.26, 39.88], [-4.2, 0.04, 39.88], [-5.87, 0.92, 39.05], [-2.92, 1.38, 39.05], [-4.31, 3.69, 38.02], [-1.35, 3.2, 38.03], [-3.05, 2.3, 37.21], [-0.09, 4.59, 37.21], [-1.79, 0.9, 36.4], [-4.75, 1.4, 36.39], [-0.25, 3.69, 35.36], [-3.2, 3.2, 35.36], [-4.9, 2.3, 34.55], [-1.94, 4.59, 34.54], [-3.63, 0.9, 33.73], [-0.68, 1.4, 33.73], [-2.1, 3.69, 32.69], [-5.05, 3.2, 32.7], [-0.83, 2.3, 31.88], [-3.79, 4.59, 31.88], [-5.48, 0.9, 31.07], [-2.53, 1.4, 31.06], [-3.94, 3.65, 30.06], [-0.99, 3.23, 30.05], [-2.66, 2.3, 29.22], [-5.57, 4.56, 29.22], [-1.31, 0.97, 28.44], [-4.28, 1.32, 28.34], [-5.8, 3.55, 27.43], [-2.84, 3.26, 27.41], [-4.46, 2.28, 26.47], [-1.51, 0.03, 26.67], [-2.99, 1.05, 25.66], [-0.02, 1.13, 25.66]], "largest_force_eV_per_A": 0.071}, "run_times": ["structure search with the learned potential PET-MAD and D3 (90 atoms): 224 s on 16 vCPUs (AMD EPYC).", "r²SCAN+rVV10 potentials and edges of a bulk crystal in our DFT code, 2 runs (6 atoms): 4 to 6 s each on 16 vCPUs (AMD EPYC, Intel Xeon).", "HSE06 band edges of a bulk crystal in our DFT code, 2 runs (6 atoms): 5 to 6 s each on 16 vCPUs (AMD EPYC).", "r²SCAN+rVV10 relaxation of a slab in our DFT code, 3 runs (42 to 90 atoms): 34 to 238 s each on 16 vCPUs (AMD EPYC).", "r²SCAN+rVV10 single point of a slab in our DFT code, 3 runs (42 to 90 atoms): 19 to 374 s each on 16 vCPUs (AMD EPYC, Intel Xeon)."]}